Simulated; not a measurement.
{"material": "Fm-3m CdO(100) on P3₂21 SiO₂(01-11)", "family": "junctions of semiconductors and insulators", "design": {"substrate": "SiO2", "film": "CdO", "fit": 1}, "method": "One abrupt interface between two stoichiometric slabs in vacuum, at 0 K, with the film strained to the substrate. Indices are on the axes of each space group's standard setting. Each crystal was relaxed beforehand in r²SCAN+rVV10 in VASP. The learned potential PET-MAD ranked its faces and endings, and with D3 chose the arrangement, and but for magnetic metals and some other magnets set the film's thinning and inner displacements and each slab's far face, which DFT holds as they are. r²SCAN+rVV10 in our DFT code (PAW, 480 eV, dipole correction) relaxed up to 6 Å on each side of the interface, and the same atoms of each slab alone, for up to three pairs of endings. The values are those of the pair with the highest work of separation less the cost of its two cuts, which is the potential's less what the bare slabs gain in DFT. Band edges are those of the unstrained bulk crystals in HSE06, plus any spin–orbit shift from r²SCAN in VASP, lined up by the atoms' potentials in each slab's middle, and followed to the interface along any field there.", "check_against_measurements": {"summary": "The valence offsets were compared with published measurements on 103 pairs, whatever face was measured, and the conduction offsets on 40, many of them derived from measured gaps. They were 0.91 and 0.93 eV off (root mean square). Half of the valence offsets were within 0.38 eV, but 19 missed by over 1 eV, and the worst by 3.9 eV. Sorted afterwards, those with a face that is said to be made neutral by a partly filled plane, or with a warning of a field, did no better than predicting no change, and those with a gap of over 6 eV were about 1.2 eV off. The work and the dipole are unchecked. About a fifth of the library was added after this comparison: most of its magnets, ordered alloys and semimetals, every crystal of over 24 atoms, and those with Pr, Nd or a noble gas.", "properties": {"valence offset": {"bar": "missed, with a mean error in a change of 0.92 eV, against a bar of 0.35 and 1.76 for predicting no change", "least_change_taken_as_resolved": "0.95 eV"}, "conduction offset": {"bar": "missed, with a mean error in a change of 0.70 eV, against a bar of 0.35 and 1.42 for predicting no change", "least_change_taken_as_resolved": "0.95 eV"}}}, "known_limit": "Our DFT code often warns that a k-mesh, which is shifted off Γ, lacks the crystal's symmetry. For 107 bulk crystals with that warning, the HSE06 gaps were within 0.1 eV of VASP's. Its effect on the slabs is untested.", "warnings": ["Nothing tests how far the two crystals would react in time, or whether this interface could be grown. Other faces, endings or oxygen contents can give very different values."], "caution": "Some of these results are doubtful; see the notes after them.", "substrate": {"formula": "SiO2", "space_group": "P3_221", "lattice_lengths_A": [4.874, 4.874, 5.383], "face": "(01-11)", "cells_in_the_ending": 1, "outer_planes_before_relaxing": "O, SiO at 0.9 Å, SiO₂ at 1.3 Å, SiO at 1.7 Å", "on_the_relaxed_bare_face": "each element's outermost atom lies at a depth of 0.0 Å for O and 0.9 Å for Si", "hse06_gap_eV": 7.86, "r2scan_rvv10_gap_without_spin_orbit_coupling_eV": 6.59, "spin_orbit_coupling_included": false, "bare_ionisation_energy_eV": 9.22, "bare_electron_affinity_eV": 1.36}, "film": {"formula": "CdO", "space_group": "Fm-3m", "lattice_lengths_A": [4.706, 4.706, 4.706], "face": "(100)", "cells_in_the_ending": 1, "outer_planes_before_relaxing": "CdO, CdO at 2.4 Å", "on_the_relaxed_bare_face": "each element's outermost atom lies at a depth of 0.0 Å for O and 0.0 Å for Cd", "note": "The lattice lengths are the unstrained crystal's, and the bare levels the strained film's.", "hse06_gap_eV": 0.88, "r2scan_rvv10_gap_without_spin_orbit_coupling_eV": 0.06, "spin_orbit_coupling_included": true, "bare_ionisation_energy_eV": 5.73, "bare_electron_affinity_eV": 4.86}, "fit": "3 cells of CdO(100) on 1 of SiO₂(01-11), with [001] along [2-1-10], in 33.3 Å² and 114 atoms; the film is strained by +3.6% and −3.1% in the plane and +0.3% along its normal", "values": {"valence_offset_eV": 1.92, "conduction_offset_eV": -5.07, "work_of_separation_J_per_m2": 1.34, "shortest_distance_across_A": 1.61, "interface_dipole_eV": -1.57, "alignment": "straddling (type I), with the lower conduction edge in CdO and the higher valence edge in CdO"}, "standard_errors": {"valence_offset_eV": 0.21, "conduction_offset_eV": 0.21, "interface_dipole_eV": 0.21}, "definitions": {"valence_offset_eV": "The film's valence edge less the substrate's.", "conduction_offset_eV": "The film's conduction edge less the substrate's.", "work_of_separation_J_per_m2": "The energy to part the interface into two relaxed slabs, with the film still strained.", "shortest_distance_across_A": "The shortest distance between an atom of the substrate and one of the film.", "interface_dipole_eV": "How far joining raises the film's levels against the substrate's, from where a common vacuum level puts them.", "standard_errors": "Rough allowances for tied endings, a field in a slab, charge in r²SCAN's bands or a semimetal's gap on the k-mesh. They aren't statistical, and leave out the method's own error."}, "search": ["the learned potential PET-MAD, with D3's dispersion, relaxed 32 placings, and has a work of separation of 1.21 J/m² for this one", "SiO₂ ends, before relaxing and in one cell of its face, in O, SiO at 0.9 Å, SiO₂ at 1.3 Å, SiO at 1.7 Å", "CdO ends, before relaxing and in one cell of its face, in CdO, CdO at 2.4 Å"], "other_endings": [], "bonding": "shortest distance across 1.61 Å (O–Si, the film's atom first); contacts within 1.17 times their covalent radii and 0.7 Å of both atoms' shortest: O–Si 3.0 per nm² at 1.61 Å, Cd–O 6.0 per nm² at 2.23–2.25 Å", "structure": {"cell_A": [[4.874, 0.0, 0.0], [2.437, 6.84, 0.0], [0.0, 0.0, 56.0]], "symbols": "O Si O O Si O O Si O O Si O O Si O O Si O O Si O O Si O O Si O O Si O O Si O O Si O O Si O O Si O O Si O O Si O O Si O O Si O Cd O Cd O Cd O Cd O Cd O Cd O Cd O Cd O Cd O Cd O Cd O Cd O Cd O Cd O Cd O Cd O Cd O Cd O Cd O Cd O Cd O Cd O Cd O Cd O Cd O Cd O Cd O Cd O Cd O Cd O", "substrate_atoms": 54, "positions_from_the_learned_potential_A": [[3.54, 5.48, 7.04], [3.81, 0.56, 9.01], [1.81, 3.47, 7.84], [4.76, 1.62, 8.3], [2.73, 4.82, 8.15], [2.3, 0.99, 8.85], [6.52, 5.86, 8.94], [1.31, 2.27, 8.72], [3.58, 4.31, 9.51], [1.1, 2.71, 10.28], [3.59, 4.7, 11.04], [4.15, 0.84, 10.95], [4.59, 5.97, 11.32], [5.05, 2.24, 11.47], [2.18, 5.14, 11.68], [4.02, 3.39, 11.9], [6.03, 6.33, 11.89], [1.11, 1.92, 12.73], [5.98, 6.65, 13.47], [1.13, 2.18, 14.33], [4.11, 5.11, 14.47], [2.09, 3.44, 14.65], [5.05, 6.4, 14.76], [4.53, 2.52, 14.88], [1.67, 0.85, 15.05], [3.57, 3.78, 15.2], [5.98, 6.16, 16.05], [3.54, 4.04, 16.79], [6.01, 6.42, 17.65], [1.67, 2.51, 17.8], [4.53, 0.84, 17.97], [2.61, 3.8, 18.08], [4.53, 6.76, 18.2], [6.55, 5.08, 18.37], [1.13, 1.18, 18.52], [3.54, 3.55, 19.37], [1.11, 1.44, 20.11], [3.58, 3.82, 20.98], [6.57, 6.74, 21.19], [4.54, 5.07, 21.29], [5.06, 1.2, 21.42], [2.1, 4.14, 21.52], [4.11, 2.47, 21.68], [6.01, 5.39, 21.88], [1.16, 1.01, 22.69], [5.97, 5.6, 23.48], [1.12, 1.18, 24.29], [4.0, 4.08, 24.26], [2.05, 2.42, 24.75], [4.96, 5.32, 24.72], [4.49, 1.49, 24.8], [4.02, 6.64, 24.96], [3.58, 2.8, 25.16], [5.62, 5.05, 26.14], [6.8, 5.97, 48.96], [4.36, 5.97, 48.96], [4.36, 5.97, 46.63], [6.79, 5.97, 46.62], [6.79, 5.97, 44.29], [4.36, 5.97, 44.29], [4.36, 5.97, 41.93], [6.79, 5.97, 41.93], [6.79, 5.97, 39.57], [4.36, 5.97, 39.57], [4.36, 5.97, 37.21], [6.79, 5.97, 37.21], [6.79, 5.97, 34.85], [4.36, 5.97, 34.85], [4.36, 5.97, 32.49], [6.79, 5.97, 32.49], [6.83, 5.96, 30.21], [4.46, 5.9, 30.11], [4.4, 6.1, 27.67], [2.23, 5.93, 28.07], [1.92, 1.41, 48.96], [4.36, 1.41, 48.96], [4.36, 1.41, 46.63], [1.92, 1.41, 46.62], [1.92, 1.41, 44.29], [4.36, 1.41, 44.29], [4.36, 1.41, 41.93], [1.92, 1.41, 41.93], [1.92, 1.41, 39.57], [4.36, 1.41, 39.57], [4.36, 1.41, 37.21], [1.92, 1.41, 37.21], [1.92, 1.41, 34.85], [4.36, 1.41, 34.85], [4.36, 1.41, 32.49], [1.92, 1.41, 32.49], [1.89, 1.41, 30.14], [4.3, 1.5, 30.14], [4.32, 1.25, 27.79], [1.73, 1.49, 27.91], [4.36, 3.69, 48.96], [1.92, 3.69, 48.96], [1.92, 3.69, 46.63], [4.36, 3.69, 46.62], [4.36, 3.69, 44.29], [1.92, 3.69, 44.29], [1.92, 3.69, 41.93], [4.36, 3.69, 41.93], [4.36, 3.69, 39.57], [1.92, 3.69, 39.57], [1.92, 3.69, 37.21], [4.36, 3.69, 37.21], [4.36, 3.69, 34.85], [1.92, 3.69, 34.85], [1.92, 3.69, 32.49], [4.36, 3.69, 32.49], [4.34, 3.7, 30.19], [1.9, 3.68, 30.1], [1.8, 3.74, 27.64], [3.75, 3.09, 26.74]], "relaxed_positions_A": [[3.54, 5.48, 7.04], [3.81, 0.56, 9.01], [1.81, 3.47, 7.84], [4.76, 1.62, 8.3], [2.73, 4.82, 8.15], [2.3, 0.99, 8.85], [6.52, 5.86, 8.94], [1.31, 2.27, 8.72], [3.58, 4.31, 9.51], [1.1, 2.71, 10.28], [3.59, 4.7, 11.04], [4.15, 0.84, 10.95], [4.59, 5.97, 11.32], [5.05, 2.24, 11.47], [2.18, 5.14, 11.68], [4.02, 3.39, 11.9], [6.03, 6.33, 11.89], [1.11, 1.92, 12.73], [5.98, 6.65, 13.47], [1.13, 2.18, 14.33], [4.11, 5.11, 14.47], [2.09, 3.44, 14.65], [5.05, 6.4, 14.76], [4.53, 2.52, 14.88], [1.67, 0.85, 15.05], [3.57, 3.78, 15.2], [5.98, 6.16, 16.05], [3.54, 4.04, 16.79], [6.01, 6.42, 17.65], [1.67, 2.51, 17.8], [4.53, 0.84, 17.97], [2.61, 3.8, 18.08], [4.53, 6.76, 18.2], [6.55, 5.08, 18.37], [1.13, 1.18, 18.52], [3.54, 3.55, 19.37], [1.11, 1.44, 20.11], [3.58, 3.82, 20.98], [6.58, 6.73, 21.17], [4.54, 5.08, 21.28], [5.06, 1.19, 21.42], [2.09, 4.14, 21.52], [4.11, 2.47, 21.68], [6.01, 5.39, 21.88], [1.16, 1.01, 22.69], [5.96, 5.61, 23.48], [1.12, 1.18, 24.3], [4.0, 4.08, 24.25], [2.05, 2.42, 24.75], [4.96, 5.32, 24.72], [4.48, 1.49, 24.79], [4.02, 6.64, 24.96], [3.58, 2.8, 25.15], [5.62, 5.04, 26.13], [6.8, 5.98, 48.95], [4.36, 5.98, 48.96], [4.36, 5.98, 46.63], [6.8, 5.98, 46.62], [6.8, 5.98, 44.29], [4.36, 5.98, 44.29], [4.36, 5.98, 41.93], [6.8, 5.98, 41.93], [6.8, 5.98, 39.57], [4.36, 5.98, 39.57], [4.36, 5.98, 37.21], [6.8, 5.98, 37.21], [6.8, 5.98, 34.85], [4.36, 5.98, 34.85], [4.36, 5.98, 32.49], [6.8, 5.98, 32.49], [6.84, 5.97, 30.21], [4.46, 5.91, 30.1], [4.4, 6.09, 27.67], [2.22, 5.95, 28.06], [1.93, 1.42, 48.95], [4.36, 1.42, 48.96], [4.36, 1.42, 46.63], [1.92, 1.42, 46.62], [1.92, 1.42, 44.29], [4.36, 1.42, 44.29], [4.36, 1.42, 41.93], [1.92, 1.42, 41.93], [1.92, 1.42, 39.57], [4.36, 1.42, 39.57], [4.36, 1.42, 37.21], [1.92, 1.42, 37.21], [1.92, 1.42, 34.85], [4.36, 1.42, 34.85], [4.36, 1.42, 32.49], [1.92, 1.42, 32.49], [1.9, 1.41, 30.13], [4.31, 1.51, 30.14], [4.32, 1.26, 27.8], [1.74, 1.48, 27.91], [4.36, 3.7, 48.95], [1.92, 3.7, 48.96], [1.93, 3.7, 46.63], [4.36, 3.7, 46.62], [4.36, 3.7, 44.29], [1.92, 3.7, 44.29], [1.92, 3.7, 41.93], [4.36, 3.7, 41.93], [4.36, 3.7, 39.57], [1.92, 3.7, 39.57], [1.92, 3.7, 37.21], [4.36, 3.7, 37.21], [4.36, 3.7, 34.85], [1.92, 3.7, 34.85], [1.92, 3.7, 32.49], [4.36, 3.7, 32.49], [4.34, 3.71, 30.19], [1.91, 3.68, 30.1], [1.8, 3.74, 27.65], [3.75, 3.1, 26.73]], "largest_force_eV_per_A": 0.053}, "notes_on_the_results": {"warnings": ["The slab of SiO₂ carries a field, by which its levels are put 1.39 eV higher at the interface than in its middle. The values are less sure for that.", "Alone, the slab of SiO₂ has states deep in its gap, as a face that isn't fully reconstructed does. Its bare levels, the dipole and the work may therefore be far from a real surface's, and so may the line-up where the crystals hardly bond.", "The slab of CdO carries a field, by which its levels are put 0.24 eV lower at the interface than in its middle. The values are less sure for that.", "r²SCAN all but closes CdO's gap, so its edges are less sure.", "The joined cell has next to no gap in r²SCAN, so the offsets depend on how the states there are filled.", "The joined cell has rearranged, moving an atom of O in CdO by 1.3 Å, and another search could end elsewhere.", "The crystals have begun to react or mix, and the values include that. These atoms have lost at least half of their shortest bonds to their own crystal, and are bonded to the other: 1 O of CdO (from Cd to Si).", "Alone, the slab of SiO₂ has rearranged, moving an atom of O by 1.9 Å. Its bare levels are that slab's, and the work is measured against it."]}, "run_times": ["structure search with the learned potential PET-MAD and D3 (114 atoms): 319 s on 16 vCPUs (AMD EPYC).", "r²SCAN+rVV10 potentials and edges of a bulk crystal in our DFT code, 2 runs (2 to 9 atoms): 6 to 8 s each on 16 vCPUs (AMD EPYC).", "HSE06 band edges of a bulk crystal in our DFT code, 2 runs (2 to 9 atoms): 5 to 16 s each on 16 vCPUs (AMD EPYC).", "r²SCAN+rVV10 relaxation of a slab in our DFT code, 3 runs (54 to 114 atoms): 36 to 133 s each on 16 vCPUs (AMD EPYC, Intel Xeon).", "r²SCAN+rVV10 single point of a slab in our DFT code, 3 runs (54 to 114 atoms): 44 to 152 s each on 16 vCPUs (AMD EPYC, Intel Xeon)."]}